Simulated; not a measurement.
{"series": "On chlorinated monoclinic HfO₂(-111), with 9.2 Cl per nm², one Hf atom takes one py after another", "what_changes": "their number", "about": "These values are gathered from the members' own records, and the series may have further members that aren't given here. A pair of members is compared in the methods that have both. The methods disagree on it if two put it in opposite orders, each by more than any stated margin, and it's otherwise too close to tell if one is within that margin. Signs are counted likewise. A percentage is null where the mean size is within the margin. Agreement between methods doesn't show that they're right.", "quantities": [{"quantity": "the energy to take up the last ligand, in eV", "methods_and_checks": ["A model of a step in thermal atomic layer etching. Materials and reagents are varied systematically, so this pair needn't be a known or workable etch. Each value is the energy of its equation's right side less the left, so a large positive one is a very unfavourable step. What isn't in square brackets is a gas. Each gas is the one written molecule, though some would condense or form dimers, as those of Al and Ga do strongly. Plane-wave PAW DFT, with no zero-point terms. Learned potentials proposed the structures, r²SCAN+rVV10 converged them, and any other method is a single point on those. RPBE has no dispersion term, so can put a state that dispersion binds, as it does a large adsorbed molecule, far too high. This sort of step hasn't been checked against measurements on surfaces. With two or more ligands on the atom, one search alone can miss a far lower form. "], "members": [{"member": "1", "note": "[surface] + pyridine → [Hf with 1 py]. It starts from a rebuilt surface, 0.76 eV below the prepared one in r²SCAN+rVV10, in which the Hf atom has already come out onto the surface, 3.2 Å from its site, and has 5 Cl and 1 O as neighbours. Some O and Cl have also changed sites. With 1 py, 1 of the surface's own O has changed site. That state's energy includes this, on which the methods can differ much. With 1 py, the Hf atom has moved 4.0 Å from its place in the rebuilt surface, and is already partly removed. py is pyridine. Its own record lists a doubt.", "r²SCAN+rVV10": -0.93, "HSE06-D3(BJ)": -0.9, "rev-vdW-DF2": -0.89, "RPBE": -0.47, "ωB97M-V": -0.89}, {"member": "2", "note": "[Hf with 1 py] + pyridine → [Hf with 2 py]. It starts from a rebuilt surface, 0.76 eV below the prepared one in r²SCAN+rVV10, in which the Hf atom has already come out onto the surface, 3.2 Å from its site, and has 5 Cl and 1 O as neighbours. Some O and Cl have also changed sites. With 1 py, 1 of the surface's own O has changed site. That state's energy includes this, on which the methods can differ much. With 1 py, the Hf atom has moved 4.0 Å from its place in the rebuilt surface, and is already partly removed. With 2 py, 1 of the surface's own O has changed site. That state's energy includes this, on which the methods can differ much. With 2 py, the Hf atom has moved 4.0 Å from its place in the rebuilt surface, and is already partly removed. py is pyridine. Its own record lists a doubt.", "r²SCAN+rVV10": -0.81, "HSE06-D3(BJ)": -0.89, "rev-vdW-DF2": -0.71, "RPBE": 0.36, "ωB97M-V": -0.99}], "agreement": {"margin": 0.03, "all methods but RPBE": {"on_each_member's_sign": {"agree": 2, "disagree": 0}, "on_each_pair's_order": {"agree": 0, "disagree": 1}}, "all methods": {"on_each_member's_sign": {"agree": 1, "disagree": 1}, "on_each_pair's_order": {"agree": 0, "disagree": 1}}, "HSE06-D3(BJ) against r²SCAN+rVV10": {"on_each_member's_sign": {"agree": 2, "disagree": 0}, "on_each_pair's_order": {"agree": 0, "disagree": 0, "too_close_to_tell": 1}, "mean_difference": -0.025, "mean_absolute_difference_as_percent_of_the_mean_size": 6.3, "mean_absolute_difference_in_changes_between_members_as_percent_of_their_mean_size": 91.7}, "rev-vdW-DF2 against r²SCAN+rVV10": {"on_each_member's_sign": {"agree": 2, "disagree": 0}, "on_each_pair's_order": {"agree": 1, "disagree": 0}, "mean_difference": 0.07, "mean_absolute_difference_as_percent_of_the_mean_size": 8.0, "mean_absolute_difference_in_changes_between_members_as_percent_of_their_mean_size": 50.0}, "ωB97M-V against r²SCAN+rVV10": {"on_each_member's_sign": {"agree": 2, "disagree": 0}, "on_each_pair's_order": {"agree": 0, "disagree": 1}, "mean_difference": -0.07, "mean_absolute_difference_as_percent_of_the_mean_size": 12.6, "mean_absolute_difference_in_changes_between_members_as_percent_of_their_mean_size": 183.3}, "RPBE against r²SCAN+rVV10": {"on_each_member's_sign": {"agree": 1, "disagree": 1}, "on_each_pair's_order": {"agree": 1, "disagree": 0}, "mean_difference": 0.815, "mean_absolute_difference_as_percent_of_the_mean_size": 93.7, "mean_absolute_difference_in_changes_between_members_as_percent_of_their_mean_size": 591.7}}}, {"quantity": "the energy for the atom to leave with its ligands, in eV", "methods_and_checks": ["A model of a step in thermal atomic layer etching. Materials and reagents are varied systematically, so this pair needn't be a known or workable etch. Each value is the energy of its equation's right side less the left, so a large positive one is a very unfavourable step. What isn't in square brackets is a gas. Each gas is the one written molecule, though some would condense or form dimers, as those of Al and Ga do strongly. Plane-wave PAW DFT, with no zero-point terms. Learned potentials proposed the structures, r²SCAN+rVV10 converged them, and any other method is a single point on those. RPBE has no dispersion term, so can put a state that dispersion binds, as it does a large adsorbed molecule, far too high. This sort of step hasn't been checked against measurements on surfaces. With two or more ligands on the atom, one search alone can miss a far lower form. "], "members": [{"member": "1", "note": "[Hf with 1 py] → [vacancy] + HfCl₄(py). It starts from a rebuilt surface, 0.76 eV below the prepared one in r²SCAN+rVV10, in which the Hf atom has already come out onto the surface, 3.2 Å from its site, and has 5 Cl and 1 O as neighbours. Some O and Cl have also changed sites. With 1 py, 1 of the surface's own O has changed site. That state's energy includes this, on which the methods can differ much. With 1 py, the Hf atom has moved 4.0 Å from its place in the rebuilt surface, and is already partly removed. Around the vacancy, 1 of the surface's own O has changed site. That state's energy includes this, on which the methods can differ much. Its own record lists a doubt.", "r²SCAN+rVV10": 2.17, "HSE06-D3(BJ)": 2.41, "rev-vdW-DF2": 1.81, "RPBE": 0.0, "ωB97M-V": 2.33}, {"member": "2", "note": "[Hf with 2 py] → [vacancy] + HfCl₄(py)₂. It starts from a rebuilt surface, 0.76 eV below the prepared one in r²SCAN+rVV10, in which the Hf atom has already come out onto the surface, 3.2 Å from its site, and has 5 Cl and 1 O as neighbours. Some O and Cl have also changed sites. With 2 py, 1 of the surface's own O has changed site. That state's energy includes this, on which the methods can differ much. With 2 py, the Hf atom has moved 4.0 Å from its place in the rebuilt surface, and is already partly removed. Around the vacancy, 1 of the surface's own O has changed site. That state's energy includes this, on which the methods can differ much. Its own record lists a doubt.", "r²SCAN+rVV10": 1.88, "HSE06-D3(BJ)": 2.25, "rev-vdW-DF2": 1.55, "ωB97M-V": 2.16}]}, {"quantity": "the energy of the whole removal from this site, in eV", "methods_and_checks": ["A model of a step in thermal atomic layer etching. Materials and reagents are varied systematically, so this pair needn't be a known or workable etch. Each value is the energy of its equation's right side less the left, so a large positive one is a very unfavourable step. What isn't in square brackets is a gas. Each gas is the one written molecule, though some would condense or form dimers, as those of Al and Ga do strongly. Plane-wave PAW DFT, with no zero-point terms. Learned potentials proposed the structures, r²SCAN+rVV10 converged them, and any other method is a single point on those. RPBE has no dispersion term, so can put a state that dispersion binds, as it does a large adsorbed molecule, far too high. This sort of step hasn't been checked against measurements on surfaces. With two or more ligands on the atom, one search alone can miss a far lower form. "], "members": [{"member": "1", "note": "[surface] + pyridine → [vacancy] + HfCl₄(py). It starts from a rebuilt surface, 0.76 eV below the prepared one in r²SCAN+rVV10, in which the Hf atom has already come out onto the surface, 3.2 Å from its site, and has 5 Cl and 1 O as neighbours. Some O and Cl have also changed sites. Around the vacancy, 1 of the surface's own O has changed site. That state's energy includes this, on which the methods can differ much. Its own record lists a doubt.", "r²SCAN+rVV10": 1.23, "HSE06-D3(BJ)": 1.51, "rev-vdW-DF2": 0.92, "ωB97M-V": 1.44}, {"member": "2", "note": "[surface] + 2 pyridine → [vacancy] + HfCl₄(py)₂. It starts from a rebuilt surface, 0.76 eV below the prepared one in r²SCAN+rVV10, in which the Hf atom has already come out onto the surface, 3.2 Å from its site, and has 5 Cl and 1 O as neighbours. Some O and Cl have also changed sites. Around the vacancy, 1 of the surface's own O has changed site. That state's energy includes this, on which the methods can differ much. Its own record lists a doubt.", "r²SCAN+rVV10": 0.13, "rev-vdW-DF2": -0.05, "ωB97M-V": 0.29}]}]}